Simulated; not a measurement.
{"formula": "RaEuAgS3", "space_group": "C2/m", "property": "magnetic ground state among collinear orders", "method": {"name": "r²SCAN+rVV10", "program": "dft", "known_error": "On compounds whose moments are Eu's in our tests, it told rightly whether a magnet has a net moment or is an antiferromagnet in 40 of 65, gave a net moment to 25 of the 51 antiferromagnets, and gave moments to all 6 that have no magnetic order."}, "notes": ["The moments are spins alone, and a site's is that within a sphere whose radius is about 0.4 of its atom's shortest bond.", "A label such as S1 counts that element's sites, in the structure's order.", "The values with spin–orbit coupling rest on a further run, with no atom moved and the spins started along c. All the others leave it out.", "The polarisation is averaged over about 0.1 eV.", "Nearly all the compounds of Ra from which the hull is built are copies of like elements' compounds, so a missing competing phase is likelier than usual.", "r²SCAN can make the volume of a compound of divalent Eu 5% too small."], "caution": "Some of these results are doubtful; see the notes after them.", "values": {"magnetic_order": "ferromagnetic", "kind_of_order_is_decided_in_this_method": false, "net_moment_μB_per_formula_unit": 6.0, "magnetisation_T": 0.45, "site_moments_μB": {"Ag": -0.1, "Eu": 6.41, "S1": -0.11, "S2": -0.15, "S3": -0.14, "S4": -0.12}, "spin_polarisation_at_fermi_level_percent": 90, "whole_band_gap_of_the_insulating_spin_eV": 1.89, "with_spin_orbit": {"sizes_of_spin_moments_μB": {"Eu": 6.37, "S": 0.13}, "net_spin_moment_μB_per_formula_unit": 5.98}, "without_it_on_the_same_k_points": {"sizes_of_spin_moments_μB": {"Eu": 6.41, "S": 0.13}, "net_spin_moment_μB_per_formula_unit": 6.0}, "list_of_orders": [{"order": "parallel spins", "energy_meV_per_magnetic_atom": 0}, {"order": "spins opposed in none of the Eu–Eu pairs at 4.19 Å, none at 5.51 Å and all at 7.52 Å", "energy_meV_per_magnetic_atom": 1.8}, {"order": "spins opposed in all of the Eu–Eu pairs at 4.19 Å, none at 5.51 Å and all at 7.52 Å", "energy_meV_per_magnetic_atom": 5.6}, {"order": "spins opposed in none of the Eu–Eu pairs at 4.19 Å, all at 5.51 Å and none at 7.52 Å", "energy_meV_per_magnetic_atom": 9.8}]}, "structure": {"cell": {"a": 17.372, "b": 4.224, "c": 8.766, "beta": 104.52}, "sites": [["Ag", "4i", 0.0027, 0, 0.7], ["Ra", "4i", 0.3619, 0, 0.9332], ["Eu", "4i", 0.3363, 0, 0.4195], ["S", "2a", 0, 0, 0], ["S", "2d", 0, 0.5, 0.5], ["S", "4i", 0.1661, 0, 0.3638], ["S", "4i", 0.1664, 0, 0.7985]], "relaxed_in": "r²SCAN+rVV10", "starting_structure": "a guess, made by putting other elements into another crystal's structure, with its cell estimated from like compounds, by learned potentials and a fit to DFT's volumes"}, "ground_state": {"method": "r²SCAN+rVV10", "program": "dft", "energy_above_hull_meV_per_atom": 29}, "notes_on_the_results": {"notes": ["By their coarse meshes of k-points, the list's energies can be several meV off.", "The magnetic order is undecided, since the lowest states are too close to rank with confidence. One of them has opposed spins and no net moment, and the values are for another. The pairs that S bridges at over 140° are Eu–S–Eu at 5.51 Å (180°).", "This is the lowest state found from ten collinear starts. The list's distances and energies, per Eu, are from rougher runs with fewer k-points, on the structure relaxed from parallel spins. With the two compared states relaxed and with the full k-points, the best other state lies 1.4 meV per Eu higher. The list leaves out further states, from +11.3 up.", "It is a half-metal, with its gap in the minority spin. The polarisation's average reaches an edge of that gap, so the polarisation isn't a half-metal's 100% in the other spin, and the crystal may only be near one. r²SCAN puts europium's filled 4f states too high, which often closes a gap, and then makes its magnetic order and spin polarisation unreliable. In that functional the crystal's electrons nearly fill whole bands, so the real one may well be a semiconductor.", "r²SCAN+rVV10 can choose the wrong magnetic order in a metal."]}}